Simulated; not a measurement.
{"formula": "NaCmSe2", "space_group": "R-3m", "property": "magnetic ground state among collinear orders", "method": {"name": "r²SCAN+rVV10", "program": "dft", "known_error": "On compounds of Ce, Yb and the actinides in our tests, it told rightly whether a magnet has a net moment or is an antiferromagnet in 29 of 41, and gave moments to 30 of 43 that have no magnetic order."}, "notes": ["The moments are spins alone, and a site's is that within a sphere whose radius is about 0.4 of its atom's shortest bond.", "The values with spin–orbit coupling rest on a further run, with no atom moved and the spins started along c. All the others leave it out.", "Nearly all the compounds of Cm from which the hull is built are copies of like elements' compounds, so a missing competing phase is likelier than usual.", "The gap in r²SCAN+rVV10 is typically 20 to 30% too narrow, by our tests.", "With spin–orbit coupling a gap in r²SCAN+rVV10 is usually too narrow, so it needn't be nearer the real one than the gap without.", "The nearest spins form triangles, whose three spins can't all be opposed. So a non-collinear order, which this search leaves out, may be lower."], "caution": "Some of these results are doubtful; see the notes after them.", "structure": {"cell": {"a": 4.195, "c": 20.612}, "sites": [["Na", "3a", 0, 0, 0], ["Cm", "3b", 0, 0, 0.5], ["Se", "6c", 0, 0, 0.2458]], "relaxed_in": "r²SCAN+rVV10", "starting_structure": "a guess, made by putting other elements into another crystal's structure, with its cell estimated from like compounds, by learned potentials and a fit to DFT's volumes"}, "values": {"magnetic_order": "antiferromagnetic", "kind_of_order_is_decided_in_this_method": true, "net_moment_μB_per_formula_unit": 0.0, "site_moments_μB": {"Cm": [6.75, -6.75]}, "with_spin_orbit": {"sizes_of_spin_moments_μB": {"Cm": 6.58}}, "without_it_on_the_same_k_points": {"sizes_of_spin_moments_μB": {"Cm": 6.75}}, "list_of_orders": [{"order": "the ground state's order (spins opposed in 2/3 of the Cm–Cm pairs at 4.20 Å, 2/3 at 7.27 Å and 2/3 at 7.29 Å)", "energy_meV_per_magnetic_atom": -8.4}, {"order": "spins opposed in 2/3 of the Cm–Cm pairs at 4.20 Å, 1/3 at 7.27 Å and 2/3 at 7.29 Å", "energy_meV_per_magnetic_atom": -7.9}, {"order": "spins opposed in 2/3 of the Cm–Cm pairs at 4.20 Å, 2/3 at 7.27 Å and 1/3 at 7.29 Å", "energy_meV_per_magnetic_atom": -7.8}, {"order": "spins opposed in none of the Cm–Cm pairs at 4.20 Å, none at 7.27 Å and all at 7.29 Å", "energy_meV_per_magnetic_atom": -0.4}, {"order": "parallel spins", "energy_meV_per_magnetic_atom": 0}]}, "ground_state": {"method": "r²SCAN+rVV10", "program": "dft", "energy_above_hull_meV_per_atom": 0}, "notes_on_the_results": {"notes": ["By their coarse meshes of k-points, the list's energies can be several meV off.", "Spins are opposed in 2/3 of the Cm–Cm pairs at 4.20 Å. The spins form alternating (012) layers, 3.4 Å apart.", "This is the lowest state found from five collinear starts. The list's distances and energies, per Cm, are from rougher runs with fewer k-points, on the structure relaxed from parallel spins. With the full k-points, and relaxed only where that promised a gain, this state lies 7.7 meV per Cm below parallel spins. Relaxing this order promised next to no gain, so its structure is the one to which the parallel start relaxed."]}}